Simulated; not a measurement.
{"formula": "Sr2CdO2Br2", "space_group": "C2/m", "property": "band gap", "method": {"name": "HSE06, without phonons or spin–orbit coupling, but for the values that name the coupling", "program": "dft", "known_error": "In our tests on crystals other than halides to which it gave 4 to 6 eV, HSE06 missed 14 measured band gaps by 0.4 eV on average, nearly always too narrow, and 28 edges of absorption by as much, either way."}, "notes": ["HSE06's band edges were sought on its k-mesh, at points where the ground state's bands lie at or near their edges, and where its own levels pointed to a narrower gap. So a place that symmetry doesn't fix is usually taken from those bands, and is only rough.", "Coordinates of k are in the reciprocal axes of the conventional cell."], "structure": {"cell": {"a": 12.226, "b": 4.031, "c": 7.83, "beta": 122.52}, "sites": [["Sr", "4i", 0.1966, 0, 0.7682], ["Cd", "2a", 0, 0, 0], ["O", "4i", 0.1857, 0, 0.0699], ["Br", "4i", 0.426, 0, 0.6449]], "relaxed_in": "r²SCAN", "starting_structure": "a guess, made by putting other elements into another crystal's structure, and relaxing or resizing it with learned potentials"}, "values": {"band_gap_eV": 4.46, "gap_type": "indirect", "valence_top_at": "near k = (0.79, 0, −0.71)", "conduction_bottom_at": "Γ", "least_direct_gap_eV": 4.69, "least_direct_gap_at": "Γ", "band_gap_with_spin_orbit_eV": 4.45}, "ground_state": {"method": "r²SCAN", "program": "dft", "energy_above_hull_meV_per_atom": 0, "band_gap_eV": 3.69, "magnetic_order": "none"}, "notes_on_the_results": {"notes": ["The gap with spin–orbit coupling is HSE06's, less the 0.01 eV that the coupling takes from the gap in r²SCAN on this structure."]}, "run_times": {"this_property": ["HSE06 single point with band energies (7 atoms, 36 k-points, bands at 4 k-points): 8 s on 16 vCPUs (Intel Xeon).", "r²SCAN+SOC single point with band energies (7 atoms, 60 k-points, with a search for the band edges over many further k-points): 8 s on 16 vCPUs (Intel Xeon).", "Together these used 4.3 vCPU-minutes.", "Of these, the runs added for a study of the band edges with spin–orbit coupling (methods run: r²SCAN+SOC) used 2.1 vCPU-minutes.", "A calculation may also rest on runs that weren't added for it."]}}